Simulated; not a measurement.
{"series": "The size of Si on a site of As in crystals with a gap, at the charge -1", "what_changes": "the host", "about": "These values are gathered from the members' own records, and the series may have further members that aren't given here. A pair of members is compared in the methods that have both. The methods disagree on it if two put it in opposite orders, each by more than any stated margin, and it's otherwise too close to tell if one is within that margin. Signs are counted likewise. A percentage is null where the mean size is within the margin. Agreement between methods doesn't show that they're right.", "quantities": [{"quantity": "the relaxation volume with the Fermi level tied to the valence band's edge, in Å³", "methods_and_checks": ["Plane-wave PAW DFT, from supercells' stresses, with each method on its own lattice. Against measurements, and as a share of their mean size, HSE06 missed the volumes of 12 dopants in Si, Ge, GaAs and diamond by 20% on average, the pressure shifts of 16 levels in Si, Ge, GaAs and InP by 19%, and the traceless dipoles of 6 defects in Si and diamond by 26%, with every clear sign right. Most of those levels' shifts are largely the band's own. No other host was checked, and so no oxide or nitride."], "members": [{"member": "zinc-blende BAs", "HSE06": -2.0, "DD-r²SCAN": -2.0, "r²SCAN": -2.1}, {"member": "zinc-blende GaAs", "HSE06": -0.7, "DD-r²SCAN": -0.7, "r²SCAN": -1.1}], "agreement": {"margin": 0.7, "all methods": {"on_each_member's_sign": {"agree": 1, "disagree": 0, "too_close_to_tell": 1}, "on_each_pair's_order": {"agree": 1, "disagree": 0}}, "DD-r²SCAN against HSE06": {"on_each_member's_sign": {"agree": 1, "disagree": 0, "too_close_to_tell": 1}, "on_each_pair's_order": {"agree": 1, "disagree": 0}, "mean_difference": 0.0, "mean_absolute_difference_as_percent_of_the_mean_size": 0.0, "mean_absolute_difference_in_changes_between_members_as_percent_of_their_mean_size": 0.0}, "r²SCAN against HSE06": {"on_each_member's_sign": {"agree": 1, "disagree": 0, "too_close_to_tell": 1}, "on_each_pair's_order": {"agree": 1, "disagree": 0}, "mean_difference": -0.25, "mean_absolute_difference_as_percent_of_the_mean_size": 18.5, "mean_absolute_difference_in_changes_between_members_as_percent_of_their_mean_size": 23.1}}}]}